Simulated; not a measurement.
{"material": "Cmcm La₃TaO₇(001) on P31c Si₃N₄(10-10)", "family": "junctions of semiconductors and insulators", "design": {"substrate": "Si3N4 P31c", "film": "La3TaO7", "fit": 1}, "method": "One abrupt interface between two stoichiometric slabs in vacuum, at 0 K, with the film strained to the substrate. Indices are on the axes of each space group's standard setting. Each crystal was relaxed beforehand in r²SCAN+rVV10 in VASP. The learned potential PET-MAD ranked its faces and endings, and with D3 chose the arrangement, and but for magnetic metals and some other magnets set the film's thinning and inner displacements and each slab's far face, which DFT holds as they are. r²SCAN+rVV10 in our DFT code (PAW, 480 eV, dipole correction) relaxed up to 6 Å on each side of the interface, and the same atoms of each slab alone, for up to three pairs of endings. The values are those of the pair with the highest work of separation less the cost of its two cuts, which is the potential's less what the bare slabs gain in DFT. That pair's bare film is then compared, by its shape, with a table, made once beforehand, of the substrates that this library's calculations relaxed for the same cut of its face. Here the most like of them lies clearly above the lowest in a cell that tiles this one, of those with no more paired anions. So the film is also started from that lowest slab, strained to fit, and relaxed and run in the same way as the search's. It ends 0.07 J/m² lower, so the work of separation, the film's bare levels and the dipole are that film's. The field that carries the film's band edges to the interface in the joined cell is still fitted with the search's own film. Band edges are those of the unstrained bulk crystals in HSE06, plus any spin–orbit shift, lined up by the atoms' potentials in each slab's middle, and followed to the interface along any field there. The spin–orbit shifts of La₃TaO₇ are from r²SCAN in VASP.", "check_against_measurements": {"summary": "The valence offsets were compared with published measurements on 103 pairs, whatever face was measured, and the conduction offsets on 40, many of them derived from measured gaps. They were 0.91 and 0.93 eV off (root mean square). Half of the valence offsets were within 0.38 eV, but 19 missed by over 1 eV, and the worst by 3.9 eV. Sorted afterwards, those with a face that is said to be made neutral by a partly filled plane, or with a warning of a field, did no better than predicting no change, and those with a gap of over 6 eV were about 1.2 eV off. The work and the dipole are unchecked. About a fifth of the library was added after this comparison: most of its magnets, ordered alloys and semimetals, every crystal of over 24 atoms, and those with Pr, Nd or a noble gas.", "properties": {"valence offset": {"bar": "missed, with a mean error in a change of 0.92 eV, against a bar of 0.35 and 1.76 for predicting no change", "least_change_taken_as_resolved": "0.95 eV"}, "conduction offset": {"bar": "missed, with a mean error in a change of 0.70 eV, against a bar of 0.35 and 1.42 for predicting no change", "least_change_taken_as_resolved": "0.95 eV"}}}, "warnings": ["Only those faces of Si₃N₄ that have small cells were tried, so it may have one of lower energy.", "Nothing tests how far the two crystals would react in time, or whether this interface could be grown. Other faces, endings or oxygen contents can give very different values."], "caution": "Some of these results are doubtful; see the notes after them.", "substrate": {"formula": "Si3N4", "space_group": "P31c", "lattice_lengths_A": [7.744, 7.744, 5.614], "face": "(10-10)", "cells_in_the_ending": 1, "outer_planes_before_relaxing": "Si, SiN at 0.7 Å, N₄ at 1.2 Å, Si at 1.7 Å (the cut goes through a plane of Si₂, and leaves it partly filled, with Si)", "on_the_relaxed_bare_face": "each element's outermost atom lies at a depth of 0.0 Å for Si and 0.1 Å for N", "hse06_gap_eV": 6.14, "r2scan_rvv10_gap_without_spin_orbit_coupling_eV": 5.31, "spin_orbit_coupling_included": false, "bare_ionisation_energy_eV": 6.66, "bare_electron_affinity_eV": 0.52}, "film": {"formula": "La3TaO7", "space_group": "Cmcm", "lattice_lengths_A": [11.17, 7.529, 7.749], "face": "(001)", "cells_in_the_ending": 1, "outer_planes_before_relaxing": "LaTaO₂, O₂ at 0.5 Å, La₂O₃ at 2.2 Å", "on_the_relaxed_bare_face": "each element's outermost atom lies at a depth of 0.0 Å for O, 0.5 Å for La and 0.9 Å for Ta", "note": "The lattice lengths are the unstrained crystal's, and the bare levels the strained film's.", "hse06_gap_eV": 4.93, "r2scan_rvv10_gap_without_spin_orbit_coupling_eV": 3.94, "spin_orbit_coupling_included": true, "bare_ionisation_energy_eV": 5.89, "bare_electron_affinity_eV": 0.97}, "fit": "2 cells of La₃TaO₇(001) on 2 of Si₃N₄(10-10), with [010] along [1-210], in 86.9 Å² and 278 atoms; the film is strained by +2.9% and +0.5% in the plane and −0.6% along its normal", "values": {"valence_offset_eV": -1.46, "conduction_offset_eV": -2.67, "work_of_separation_J_per_m2": 2.46, "shortest_distance_across_A": 1.6, "interface_dipole_eV": -2.22, "alignment": "staggered (type II), with the lower conduction edge in La₃TaO₇ and the higher valence edge in Si₃N₄"}, "standard_errors": {}, "definitions": {"valence_offset_eV": "The film's valence edge less the substrate's.", "conduction_offset_eV": "The film's conduction edge less the substrate's.", "work_of_separation_J_per_m2": "The energy to part the interface into two relaxed slabs, with the film still strained.", "shortest_distance_across_A": "The shortest distance between an atom of the substrate and one of the film.", "interface_dipole_eV": "How far joining raises the film's levels against the substrate's, from where a common vacuum level puts them."}, "search": ["the learned potential PET-MAD, with D3's dispersion, relaxed 128 placings of 4 pairs of endings, and has a work of separation of 2.56 J/m² for this one, against its own bare slabs", "Si₃N₄ ends, before relaxing and in one cell of its face, in Si, SiN at 0.7 Å, N₄ at 1.2 Å, Si at 1.7 Å (the cut goes through a plane of Si₂, and leaves it partly filled, with Si)", "La₃TaO₇ ends, before relaxing and in one cell of its face, in LaTaO₂, O₂ at 0.5 Å, La₂O₃ at 2.2 Å"], "other_endings": ["with La₃TaO₇ ending in La₂O₃, LaTaO₂ at 1.8 Å, O₂ at 2.2 Å, the search's own cells rank 0.18 J/m² behind in the same DFT, and that pair was taken no further", "with Si₃N₄ ending in N₂, Si₂N at 0.5 Å, Si at 1.1 Å, Si at 1.7 Å (the cut goes through a plane of N₄, and leaves it partly filled, with N₂), the search's own cells rank 0.51 J/m² behind in the same DFT, and that pair was taken no further"], "bonding": "shortest distance across 1.60 Å (O–Si, the film's atom first); contacts within 1.17 times their covalent radii and 0.7 Å of both atoms' shortest: O–Si 4.6 per nm² at 1.60–1.69 Å, Ta–N 3.5 per nm² at 2.09–2.39 Å, La–N 3.5 per nm² at 2.41–2.88 Å, La–Si 1.2 per nm² at 3.35 Å", "structure": {"cell_A": [[0.0, 7.744, 0.0], [-11.227, 0.0, 0.0], [0.0, 0.0, 51.2]], "symbols": "Si Si N N N N N Si Si Si Si N N N N N N Si Si Si Si N N N N N Si Si Si Si N N N N N Si Si Si Si N N N N N N Si Si Si Si N N N N N Si Si Si Si N N N N N Si Si Si Si N N N N N N Si Si Si Si N N N N N Si Si Si Si N N N N N Si Si Si Si N N N N N N Si Si Si Si N N N N N Si Si Si Si N N N N N Si Si Si Si N N N N N N Si Si Si Si N N N N N Si Si Si Si N N N N N Si Si Si Si N N N N N N Si Si Si Si N N N N N Si Si La La O O O O O La Ta O O La La O O O O O La Ta O O La La O O O O O La Ta O O La La O O O O O La Ta O O La La O O O O O La Ta O O La La O O O O O La Ta O O La La O O O O O La Ta O O La La O O O O O La Ta O O La La O O O O O La Ta O O La La O O O O O La Ta O O", "substrate_atoms": 168, "positions_from_the_learned_potential_A": [[-0.04, 0.75, 6.67], [-2.97, 2.34, 7.29], [-4.02, 1.05, 6.81], [-1.34, 1.63, 7.14], [-3.43, 3.83, 6.94], [-5.53, 6.88, 7.16], [-2.66, 6.31, 7.52], [-3.93, 7.31, 7.77], [-1.16, 6.42, 8.28], [-1.21, 1.58, 8.96], [-2.96, 4.72, 8.26], [-1.27, 4.86, 8.96], [-2.72, 2.3, 9.11], [-4.03, 7.73, 9.44], [-1.15, 7.7, 9.45], [-5.45, 2.43, 9.45], [-4.15, 4.97, 9.57], [-0.03, 4.11, 9.88], [-4.01, 1.61, 9.97], [-4.0, 6.41, 10.52], [-1.17, 7.4, 11.13], [-5.39, 6.51, 11.54], [-2.6, 6.5, 11.52], [-0.32, 3.87, 11.62], [-4.08, 1.69, 11.69], [-1.28, 1.16, 12.0], [-0.0, 2.3, 12.27], [-0.0, 5.22, 12.65], [-2.81, 1.35, 12.82], [-2.81, 6.17, 13.2], [-4.08, 5.03, 13.47], [-1.28, 5.56, 13.78], [-3.12, 7.74, 13.85], [-5.4, 2.66, 13.95], [-2.59, 2.63, 13.98], [-3.97, 3.56, 14.39], [-1.17, 2.56, 14.97], [-1.17, 5.5, 15.51], [-2.81, 0.22, 15.54], [-1.28, 1.03, 15.78], [-2.59, 6.32, 16.07], [-3.97, 3.87, 16.09], [-1.16, 3.87, 16.09], [-5.4, 6.32, 16.11], [-4.08, 1.03, 16.39], [-0.0, 0.22, 16.64], [-3.97, 5.5, 16.67], [-3.97, 2.56, 17.21], [-1.17, 3.56, 17.79], [-5.4, 2.63, 18.2], [-2.59, 2.66, 18.22], [-0.32, 0.0, 18.32], [-4.08, 5.56, 18.4], [-1.28, 5.03, 18.7], [-0.0, 6.17, 18.97], [-0.0, 1.35, 19.36], [-2.81, 5.22, 19.52], [-2.81, 2.3, 19.91], [-4.08, 1.16, 20.18], [-1.27, 1.72, 20.46], [-3.13, 3.88, 20.57], [-5.4, 6.5, 20.66], [-2.57, 6.5, 20.66], [-3.97, 7.41, 21.09], [-1.16, 6.45, 21.65], [-1.18, 1.64, 22.17], [-2.82, 4.12, 22.28], [-1.29, 4.96, 22.55], [-2.6, 2.46, 22.74], [-4.01, 7.74, 22.76], [-1.17, 0.02, 22.74], [-5.43, 2.5, 22.9], [-4.06, 4.92, 23.21], [-0.04, 4.11, 23.46], [-3.99, 1.62, 23.26], [-4.04, 6.47, 24.01], [-1.14, 7.34, 24.39], [-5.39, 6.51, 25.02], [-2.7, 6.87, 24.98], [-0.45, 3.79, 25.06], [-4.04, 1.61, 24.98], [-1.21, 1.02, 25.42], [-0.0, 2.23, 25.47], [-2.87, 0.66, 25.82], [-5.66, 0.75, 6.67], [-8.59, 2.34, 7.29], [-9.63, 1.05, 6.81], [-6.95, 1.63, 7.14], [-9.04, 3.83, 6.94], [-11.15, 6.88, 7.16], [-8.28, 6.31, 7.52], [-9.55, 7.31, 7.77], [-6.77, 6.42, 8.28], [-6.82, 1.58, 8.96], [-8.57, 4.72, 8.26], [-6.88, 4.86, 8.96], [-8.33, 2.3, 9.11], [-9.64, 7.73, 9.44], [-6.77, 7.7, 9.45], [-11.06, 2.43, 9.45], [-9.76, 4.97, 9.57], [-5.64, 4.11, 9.88], [-9.63, 1.61, 9.97], [-9.61, 6.41, 10.52], [-6.79, 7.4, 11.13], [-11.0, 6.51, 11.54], [-8.21, 6.5, 11.52], [-5.93, 3.87, 11.62], [-9.7, 1.69, 11.69], [-6.89, 1.16, 12.0], [-5.61, 2.3, 12.27], [-5.61, 5.22, 12.65], [-8.42, 1.35, 12.82], [-8.42, 6.17, 13.2], [-9.7, 5.03, 13.47], [-6.89, 5.56, 13.78], [-8.74, 7.74, 13.85], [-11.01, 2.66, 13.95], [-8.2, 2.63, 13.98], [-9.59, 3.56, 14.39], [-6.78, 2.56, 14.97], [-6.78, 5.5, 15.51], [-8.42, 0.22, 15.54], [-6.89, 1.03, 15.78], [-8.2, 6.32, 16.07], [-9.58, 3.87, 16.09], [-6.78, 3.87, 16.09], [-11.01, 6.32, 16.11], [-9.7, 1.03, 16.39], [-5.61, 0.22, 16.64], [-9.59, 5.5, 16.67], [-9.59, 2.56, 17.21], [-6.78, 3.56, 17.79], [-11.01, 2.63, 18.2], [-8.2, 2.66, 18.22], [-5.93, 0.0, 18.32], [-9.7, 5.56, 18.4], [-6.89, 5.03, 18.7], [-5.61, 6.17, 18.97], [-5.61, 1.35, 19.36], [-8.42, 5.22, 19.52], [-8.42, 2.3, 19.91], [-9.7, 1.16, 20.18], [-6.89, 1.7, 20.49], [-8.72, 3.89, 20.58], [-11.01, 6.52, 20.64], [-8.19, 6.48, 20.69], [-9.59, 7.41, 21.07], [-6.77, 6.43, 21.68], [-6.78, 1.66, 22.22], [-8.43, 4.13, 22.28], [-6.89, 4.94, 22.6], [-8.21, 2.47, 22.77], [-9.6, 7.7, 22.74], [-6.76, 0.02, 22.76], [-11.03, 2.49, 22.78], [-9.68, 4.9, 23.24], [-5.6, 4.16, 23.48], [-9.6, 1.6, 23.23], [-9.6, 6.48, 24.02], [-6.7, 7.35, 24.44], [-10.97, 6.64, 25.0], [-8.28, 6.93, 24.99], [-5.89, 3.86, 25.18], [-9.68, 1.59, 24.96], [-6.78, 1.11, 25.4], [-5.53, 2.25, 25.53], [-8.43, 0.76, 25.76], [-9.01, 6.51, 44.42], [-2.51, 6.51, 44.43], [-0.14, 7.48, 44.53], [-4.03, 0.48, 44.4], [-7.5, 0.48, 44.41], [-1.52, 1.83, 42.96], [-10.0, 1.83, 42.96], [-5.76, 0.05, 42.75], [-0.15, 0.37, 42.71], [-9.9, 6.82, 42.34], [-1.62, 6.81, 42.34], [-2.71, 1.87, 40.72], [-8.81, 1.87, 40.72], [-0.16, 0.85, 40.75], [-7.22, 0.1, 40.75], [-4.3, 0.11, 40.75], [-9.99, 6.65, 39.09], [-1.52, 6.62, 39.09], [-5.76, 0.32, 38.84], [-0.15, 0.32, 38.84], [-1.54, 1.72, 38.58], [-10.0, 1.75, 38.59], [-8.81, 6.46, 36.91], [-2.72, 6.46, 36.91], [-0.15, 7.58, 36.91], [-4.29, 0.5, 36.91], [-7.23, 0.49, 36.91], [-1.54, 1.72, 35.24], [-10.0, 1.75, 35.24], [-5.76, 0.32, 34.99], [-0.15, 0.31, 34.99], [-9.98, 6.65, 34.73], [-1.53, 6.62, 34.74], [-2.72, 1.92, 33.06], [-8.81, 1.91, 33.06], [-0.16, 0.8, 33.06], [-7.23, 0.13, 33.06], [-4.29, 0.14, 33.06], [-9.84, 6.85, 31.44], [-1.44, 6.69, 31.31], [-5.8, 0.6, 31.29], [-0.08, 0.33, 31.08], [-1.53, 1.78, 30.82], [-9.99, 1.91, 30.93], [-8.69, 6.45, 29.27], [-2.65, 6.49, 29.25], [-11.07, 0.15, 29.13], [-4.26, 0.4, 29.59], [-7.09, 0.5, 29.35], [-11.06, 2.07, 27.19], [-8.8, 0.75, 27.33], [-5.58, 7.72, 27.61], [-11.02, 7.71, 27.07], [-9.91, 6.22, 27.33], [-1.23, 6.61, 27.38], [-3.4, 2.64, 44.42], [-8.13, 2.64, 44.43], [-5.76, 3.61, 44.53], [-9.64, 4.35, 44.4], [-1.88, 4.36, 44.41], [-7.14, 5.7, 42.96], [-4.39, 5.7, 42.96], [-0.15, 3.92, 42.75], [-5.76, 4.25, 42.71], [-4.29, 2.95, 42.34], [-7.23, 2.94, 42.34], [-8.33, 5.74, 40.72], [-3.2, 5.74, 40.72], [-5.77, 4.73, 40.75], [-1.61, 3.98, 40.75], [-9.91, 3.98, 40.75], [-4.37, 2.78, 39.09], [-7.14, 2.75, 39.09], [-0.15, 4.19, 38.84], [-5.76, 4.19, 38.84], [-7.15, 5.6, 38.58], [-4.39, 5.62, 38.59], [-3.19, 2.59, 36.91], [-8.33, 2.59, 36.91], [-5.76, 3.7, 36.91], [-9.91, 4.37, 36.91], [-1.62, 4.37, 36.91], [-7.15, 5.6, 35.24], [-4.39, 5.62, 35.24], [-0.15, 4.19, 34.99], [-5.76, 4.19, 34.99], [-4.37, 2.78, 34.73], [-7.14, 2.75, 34.74], [-8.33, 5.79, 33.06], [-3.19, 5.78, 33.06], [-5.77, 4.67, 33.06], [-1.62, 4.01, 33.06], [-9.9, 4.01, 33.06], [-4.41, 2.7, 31.3], [-7.17, 2.77, 31.35], [-0.16, 3.97, 31.1], [-5.78, 4.24, 31.05], [-7.08, 5.66, 30.94], [-4.23, 5.39, 30.84], [-3.29, 2.53, 29.22], [-8.39, 2.48, 29.21], [-5.96, 3.84, 29.12], [-9.81, 4.3, 29.34], [-1.68, 4.25, 29.21], [-7.02, 5.72, 27.56], [-4.22, 5.45, 27.61], [-0.17, 4.5, 27.33], [-5.7, 4.51, 27.13], [-3.17, 0.76, 27.38], [-5.38, 2.48, 27.18]], "relaxed_positions_A": [[-0.04, 0.75, 6.67], [-2.97, 2.34, 7.29], [-4.02, 1.05, 6.81], [-1.34, 1.63, 7.14], [-3.43, 3.83, 6.94], [-5.53, 6.88, 7.16], [-2.66, 6.31, 7.52], [-3.93, 7.31, 7.77], [-1.16, 6.42, 8.28], [-1.21, 1.58, 8.96], [-2.96, 4.72, 8.26], [-1.27, 4.86, 8.96], [-2.72, 2.3, 9.11], [-4.03, 7.73, 9.44], [-1.15, 7.7, 9.45], [-5.45, 2.43, 9.45], [-4.15, 4.97, 9.57], [-0.03, 4.11, 9.88], [-4.01, 1.61, 9.97], [-4.0, 6.41, 10.52], [-1.17, 7.4, 11.13], [-5.39, 6.51, 11.54], [-2.6, 6.5, 11.52], [-0.32, 3.87, 11.62], [-4.08, 1.69, 11.69], [-1.28, 1.16, 12.0], [-0.0, 2.3, 12.27], [-0.0, 5.22, 12.65], [-2.81, 1.35, 12.82], [-2.81, 6.17, 13.2], [-4.08, 5.03, 13.47], [-1.28, 5.56, 13.78], [-3.12, 7.74, 13.85], [-5.4, 2.66, 13.95], [-2.59, 2.63, 13.98], [-3.97, 3.56, 14.39], [-1.17, 2.56, 14.97], [-1.17, 5.5, 15.51], [-2.81, 0.22, 15.54], [-1.28, 1.03, 15.78], [-2.59, 6.32, 16.07], [-3.97, 3.87, 16.09], [-1.16, 3.87, 16.09], [-5.4, 6.32, 16.11], [-4.08, 1.03, 16.39], [-0.0, 0.22, 16.64], [-3.97, 5.5, 16.67], [-3.97, 2.56, 17.21], [-1.17, 3.56, 17.79], [-5.4, 2.63, 18.2], [-2.59, 2.66, 18.22], [-0.32, 0.0, 18.32], [-4.08, 5.56, 18.4], [-1.28, 5.03, 18.7], [-0.0, 6.17, 18.97], [-0.0, 1.35, 19.36], [-2.81, 5.22, 19.52], [-2.81, 2.3, 19.91], [-4.08, 1.16, 20.18], [-1.28, 1.68, 20.47], [-3.11, 3.88, 20.59], [-5.39, 6.51, 20.66], [-2.58, 6.5, 20.68], [-3.97, 7.42, 21.09], [-1.16, 6.44, 21.67], [-1.16, 1.66, 22.19], [-2.81, 4.13, 22.29], [-1.28, 4.96, 22.59], [-2.58, 2.47, 22.76], [-3.98, 7.74, 22.77], [-1.15, 0.02, 22.76], [-5.42, 2.53, 22.91], [-4.05, 4.93, 23.22], [-0.02, 4.11, 23.46], [-3.97, 1.63, 23.29], [-4.01, 6.48, 24.03], [-1.12, 7.35, 24.43], [-5.38, 6.55, 25.01], [-2.67, 6.88, 25.03], [-0.39, 3.78, 25.09], [-4.01, 1.62, 25.03], [-1.16, 1.01, 25.52], [0.04, 2.26, 25.56], [-2.85, 0.66, 25.88], [-5.66, 0.75, 6.67], [-8.59, 2.34, 7.29], [-9.63, 1.05, 6.81], [-6.95, 1.63, 7.14], [-9.04, 3.83, 6.94], [-11.15, 6.88, 7.16], [-8.28, 6.31, 7.52], [-9.55, 7.31, 7.77], [-6.77, 6.42, 8.28], [-6.82, 1.58, 8.96], [-8.57, 4.72, 8.26], [-6.88, 4.86, 8.96], [-8.33, 2.3, 9.11], [-9.64, 7.73, 9.44], [-6.77, 7.7, 9.45], [-11.06, 2.43, 9.45], [-9.76, 4.97, 9.57], [-5.64, 4.11, 9.88], [-9.63, 1.61, 9.97], [-9.61, 6.41, 10.52], [-6.79, 7.4, 11.13], [-11.0, 6.51, 11.54], [-8.21, 6.5, 11.52], [-5.93, 3.87, 11.62], [-9.7, 1.69, 11.69], [-6.89, 1.16, 12.0], [-5.61, 2.3, 12.27], [-5.61, 5.22, 12.65], [-8.42, 1.35, 12.82], [-8.42, 6.17, 13.2], [-9.7, 5.03, 13.47], [-6.89, 5.56, 13.78], [-8.74, 7.74, 13.85], [-11.01, 2.66, 13.95], [-8.2, 2.63, 13.98], [-9.59, 3.56, 14.39], [-6.78, 2.56, 14.97], [-6.78, 5.5, 15.51], [-8.42, 0.22, 15.54], [-6.89, 1.03, 15.78], [-8.2, 6.32, 16.07], [-9.58, 3.87, 16.09], [-6.78, 3.87, 16.09], [-11.01, 6.32, 16.11], [-9.7, 1.03, 16.39], [-5.61, 0.22, 16.64], [-9.59, 5.5, 16.67], [-9.59, 2.56, 17.21], [-6.78, 3.56, 17.79], [-11.01, 2.63, 18.2], [-8.2, 2.66, 18.22], [-5.93, 0.0, 18.32], [-9.7, 5.56, 18.4], [-6.89, 5.03, 18.7], [-5.61, 6.17, 18.97], [-5.61, 1.35, 19.36], [-8.42, 5.22, 19.52], [-8.42, 2.3, 19.91], [-9.7, 1.16, 20.18], [-6.88, 1.72, 20.48], [-8.72, 3.89, 20.59], [-11.0, 6.51, 20.65], [-8.19, 6.5, 20.67], [-9.59, 7.41, 21.08], [-6.77, 6.44, 21.67], [-6.76, 1.68, 22.22], [-8.43, 4.14, 22.29], [-6.9, 4.96, 22.61], [-8.2, 2.48, 22.76], [-9.61, 7.73, 22.75], [-6.74, 0.04, 22.74], [-11.01, 2.51, 22.75], [-9.69, 4.92, 23.23], [-5.61, 4.19, 23.52], [-9.61, 1.63, 23.22], [-9.61, 6.48, 24.02], [-6.69, 7.37, 24.41], [-10.96, 6.67, 25.07], [-8.26, 6.93, 24.97], [-5.88, 3.87, 25.22], [-9.68, 1.65, 24.96], [-6.79, 1.13, 25.38], [-5.52, 2.26, 25.54], [-8.44, 0.76, 25.71], [-9.14, 6.44, 44.51], [-2.64, 6.44, 44.51], [-0.27, 7.41, 44.62], [-4.16, 0.41, 44.49], [-7.62, 0.42, 44.5], [-1.65, 1.76, 43.05], [-10.13, 1.76, 43.04], [-5.89, -0.02, 42.84], [-0.27, 0.31, 42.8], [-10.03, 6.75, 42.42], [-1.75, 6.75, 42.42], [-2.84, 1.8, 40.8], [-8.94, 1.8, 40.8], [-0.28, 0.79, 40.83], [-7.35, 0.04, 40.84], [-4.43, 0.04, 40.84], [-10.11, 6.58, 39.18], [-1.65, 6.56, 39.17], [-5.89, 0.25, 38.92], [-0.28, 0.25, 38.92], [-1.67, 1.66, 38.67], [-10.13, 1.68, 38.67], [-8.93, 6.39, 37.0], [-2.85, 6.4, 37.0], [-0.27, 7.51, 37.0], [-4.42, 0.43, 37.0], [-7.36, 0.43, 37.0], [-1.67, 1.66, 35.32], [-10.13, 1.68, 35.32], [-5.89, 0.25, 35.07], [-0.27, 0.25, 35.07], [-10.11, 6.58, 34.82], [-1.65, 6.56, 34.82], [-2.84, 1.85, 33.14], [-8.93, 1.84, 33.14], [-0.28, 0.73, 33.15], [-7.36, 0.07, 33.14], [-4.41, 0.07, 33.15], [-9.89, 6.85, 31.53], [-1.4, 6.53, 31.25], [-5.96, 0.52, 31.34], [-0.15, 0.3, 31.15], [-1.69, 1.57, 30.85], [-10.19, 1.94, 31.11], [-8.76, 6.29, 29.36], [-2.88, 6.44, 29.35], [-10.74, 0.24, 29.21], [-4.5, 0.33, 29.59], [-7.29, 0.44, 29.41], [-10.97, 2.14, 27.23], [-8.81, 0.7, 27.27], [-5.77, 7.73, 27.61], [-10.97, 7.7, 27.13], [-9.95, 6.16, 27.37], [-1.24, 6.76, 27.62], [-3.53, 2.57, 44.51], [-8.25, 2.57, 44.51], [-5.88, 3.54, 44.62], [-9.77, 4.29, 44.49], [-2.01, 4.29, 44.5], [-7.26, 5.63, 43.05], [-4.52, 5.63, 43.04], [-0.28, 3.85, 42.84], [-5.89, 4.18, 42.8], [-4.42, 2.88, 42.42], [-7.36, 2.88, 42.42], [-8.45, 5.67, 40.8], [-3.32, 5.67, 40.8], [-5.9, 4.66, 40.83], [-1.74, 3.91, 40.84], [-10.04, 3.91, 40.84], [-4.5, 2.71, 39.18], [-7.27, 2.68, 39.17], [-0.27, 4.12, 38.92], [-5.89, 4.12, 38.92], [-7.28, 5.53, 38.67], [-4.51, 5.56, 38.67], [-3.32, 2.52, 37.0], [-8.46, 2.52, 37.0], [-5.89, 3.64, 37.0], [-10.03, 4.3, 37.0], [-1.75, 4.3, 37.0], [-7.28, 5.53, 35.32], [-4.51, 5.56, 35.32], [-0.28, 4.12, 35.07], [-5.89, 4.12, 35.07], [-4.5, 2.71, 34.82], [-7.27, 2.68, 34.82], [-8.46, 5.72, 33.14], [-3.32, 5.72, 33.14], [-5.9, 4.6, 33.15], [-1.74, 3.94, 33.14], [-10.03, 3.94, 33.15], [-4.53, 2.63, 31.42], [-7.31, 2.73, 31.36], [-0.33, 4.0, 31.19], [-5.9, 4.14, 31.15], [-7.17, 5.59, 31.02], [-4.32, 5.34, 30.99], [-3.47, 2.47, 29.26], [-8.85, 2.23, 29.24], [-5.83, 3.81, 29.18], [-10.03, 4.24, 29.37], [-1.86, 4.19, 29.22], [-7.1, 5.64, 27.61], [-4.3, 5.51, 27.59], [-0.35, 4.56, 27.38], [-5.75, 4.47, 27.22], [-3.24, 0.72, 27.43], [-5.39, 2.43, 27.21]], "largest_force_eV_per_A": 0.084}, "notes_on_the_results": {"warnings": ["Alone, the slab of Si₃N₄ has states deep in its gap, as a face that isn't fully reconstructed does. Its bare levels, the dipole and the work may therefore be far from a real surface's, and so may the line-up where the crystals hardly bond.", "The joined cell has rearranged, moving an atom of O in La₃TaO₇ by 2.4 Å, and another search could end elsewhere.", "The crystals have begun to react or mix, and the values include that. These atoms have lost at least half of their shortest bonds to their own crystal, and are bonded to the other: 1 O of La₃TaO₇ (from Ta to Si).", "Alone, the slab of La₃TaO₇ has rearranged, moving an atom of O by 2.5 Å. Its bare levels are that slab's, and the work is measured against it.", "The joined cell is the search's own, and wasn't started again from the lower bare film, so it may not be the lowest. A lower one would have a higher work, and could have another line-up and dipole.", "The comparison with measurements had each search's own bare slabs and joined cell, so it doesn't test a work that is found this way."]}, "run_times": ["structure search with the learned potential PET-MAD and D3 (278 atoms): 2,152 s on 16 vCPUs (AMD EPYC).", "r²SCAN+rVV10 potentials and edges of a bulk crystal in our DFT code, 2 runs (22 to 28 atoms): 7 to 8 s each on 16 vCPUs (AMD EPYC).", "HSE06 band edges of a bulk crystal in our DFT code (28 atoms): 12 s on 16 vCPUs (AMD EPYC).", "HSE06 band edges of a bulk crystal in our DFT code (22 atoms): 7 s on 60 vCPUs (AMD EPYC).", "r²SCAN+rVV10 relaxation of a slab in our DFT code, 7 runs (110 to 278 atoms): 86 to 2,843 s each on 16 vCPUs (Intel Xeon).", "r²SCAN+rVV10 single point of a slab in our DFT code, 7 runs (110 to 278 atoms): 43 to 559 s each on 16 vCPUs (AMD EPYC, Intel Xeon).", "r²SCAN+rVV10 relaxation of the film that starts from the table's slab in our DFT code (110 atoms): 163 s on 16 vCPUs (Intel Xeon).", "r²SCAN+rVV10 single point of the film that starts from the table's slab in our DFT code (110 atoms): 90 s on 16 vCPUs (Intel Xeon).", "HSE06 band edges of Si₃N₄, at listed points and over the zone, in our DFT code (28 atoms): 23 s on 16 vCPUs (AMD EPYC).", "HSE06 band edges of La₃TaO₇, at listed points and over the zone, in our DFT code (22 atoms): 24 s on 16 vCPUs (AMD EPYC)."]}